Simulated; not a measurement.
{"formula": "Rb3B6O10Cl", "space_group": "R3m", "property": "Bader charges", "method": {"name": "r²SCAN, with Bader's analysis of the density", "program": "our DFT code", "known_error": "In our tests on over 100 crystals, our DFT code's and VASP's mean charges of an element differed by 0.01 e in the median, and by about 0.3 e at most, in perchlorates, where our DFT code's match a calculation with all the electrons."}, "notes": ["A Bader charge is not an oxidation state: in a salt it's usually smaller, and in an alloy it also counts how the atoms share the space.", "Our own script averages the atoms' charges, and gives any maximum of the density on a bond between two like atoms of a non-metal or metalloid to those atoms.", "The remaining notes are on the crystal's structure and ground state.", "The gap in r²SCAN is typically 20 to 30% too narrow, by our tests."], "values": {"mean_charges_e": {"Rb": 0.87, "B": 2.43, "O": -1.64, "Cl": -0.85}, "mean_basin_volumes_Å3": {"Rb": 25.3, "B": 1.4, "O": 15.1, "Cl": 39.6}}, "structure": {"cell": {"a": 10.257, "c": 9.06}, "sites": [["Rb", "9b", 0.156, 0.844, 0], ["B", "9b", 0.1474, 0.8526, 0.5588], ["B", "9b", 0.2461, 0.7539, 0.3442], ["O", "3a", 0, 0, 0.6798], ["O", "9b", 0.2176, 0.7824, 0.4947], ["O", "18c", 0.1045, 0.4373, 0.2643], ["Cl", "3a", 0, 0, 0.2115]], "relaxed_in": "r²SCAN", "starting_structure": "a guess, made by putting other elements into another crystal's structure, and relaxing or resizing it with learned potentials"}, "ground_state": {"method": "r²SCAN", "program": "our DFT code", "energy_above_hull_meV_per_atom": 4, "magnetic_order": "none"}, "run_times": {"this_property": ["Our DFT code, r²SCAN single point with Bader charges (20 atoms, 175 k-points): 43 s on 4 vCPUs (Intel Xeon)."]}}